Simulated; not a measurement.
{"subject": "Diffusion of Cu in place of Ta, with one Ta vacancy, along the (11-22) twin boundary of TaN (WC type)", "series": ["Vacancies, alone or with a guest, diffusing along the (11-22) twin boundary of TaN (WC type), in which the moving element changes", "Diffusion of Cu in place of Ta, with one Ta vacancy, along grain boundaries of TaN (WC type), in which the boundary changes"], "method": "Plane-wave PAW r²SCAN, at a cutoff of 510 eV, with no spin–orbit coupling, zero-point energy, tunnelling or entropy. The periodic cell has 208 sites and one defect, 9.7 Å from its images. Its size is fixed, as are the atoms at its second boundary, 14.3 Å away. The perfect crystal's cell has 128 sites, and meshes that are about as dense. The perfect crystal's lowest form was also relaxed in r²SCAN in a cell of 432 sites. That changes its lowest energy by -0.12 eV in r²SCAN, and the segregation energies count from there. PBEsol and RPBE take r²SCAN's change. The perfect crystal's barriers are still the smaller cell's. A learned potential proposed the defect's forms and the hops between them, some of several atoms at once, within about 4.5 Å of the boundary. An optimiser of ours then relaxed on r²SCAN's forces the forms that might be lowest, and the forms and saddles of the lowest routes, aiming at 0.03 eV/Å, on 4 k-points and with a Gaussian smearing of 0.25 eV. Those runs had no spin. For some lesser hop it found only a path that stays under the route's top, and no saddle. Hops in which atoms pass from site to site in a ring round the cell were left out. Each relaxed hop was traced from end to end, in steps that move no atom by more than about 1 Å, so a short one may have no points but its ends and its top. No frequencies were calculated. Each energy is a single point on 24 k-points, with a search for lower electronic states, extrapolated from a smearing of 0.15 eV. There the program solves a few k-points and interpolates to the rest, and the search's trials take a coarser mesh. The other methods are such single points on r²SCAN's deciding structures, on 24 k-points, scaled to their own volume of TaN: PBEsol (480 eV, lengths × 0.9954) and RPBE (480 eV, lengths × 1.0098). Lengths, charges and moments are r²SCAN's. A route is a chain of hops that carries Cu on without end, at least partly along the named direction, and its migration barrier is its highest point over that defect's lowest form. A guest and its vacancy or extra atom travel together, within about half the cell's width, so routes on which they part are left out. Of the host's atoms only Ta was sent from site to site, so forms and routes with antisites weren't sought, though any that turned up count. They could raise or lower the barrier. Each migration barrier counts from the lowest state in its own cell, so where the boundary binds the mover it can have a higher one than the crystal and still carry more.", "known_errors": "In random cases without a gap, a second search, twice as hard and on another potential, changed the easiest direction's value by 0.03 eV on average (2% of the mean value), and by over 0.1 eV in 4 of 32, and the other direction's by 0.02 eV on average (1% of the mean value), and by over 0.1 eV in 3 of 32. In tests, mostly of metals' grain boundaries, a new search in a cell of about twice the area changed the easiest direction's value by 0.15 eV on average (8% of the mean value), and by over 0.1 eV in 7 of 12, and the other direction's by 0.13 eV on average (6% of the mean value), and by over 0.1 eV in 3 of 11. One ordered boundary or interface at 0 K isn't a real one, which is more disordered and has many routes. ", "lab_check": "Too few measurements could be compared to pass or fail our migration barriers in conducting compounds. The mean error of r²SCAN was 1.56 eV for 3 loosely measured activation energies of guests in films of TiN (205% of their size, with all of ours too high). Such measurements disagree widely, and a film may have open gaps between its grains.", "clean_boundary": {"method": "r²SCAN", "crystal": "WC type", "disorientation_deg": 103.69, "energy_J_m2": 2.874, "excess_volume_A": 0.91, "work_of_separation_J_m2": 3.83, "roomiest_hole_radius_A": 2.39, "roomiest_hole_radius_in_the_bulk_A": 1.84, "repeat_in_coincidence_cells": 1, "found_by": "A search of 1,150 trials on interatomic potentials, ranked by the learned PET-MAD, varied the grains' slide, the boundary's number of atoms and its repeat, at the crystal's composition. r²SCAN relaxed the lowest candidates, and this is the lowest of those that ended soundly, or the simplest that ties with it."}, "doubts": ["Some of these results are doubtful; see the notes after them."], "in_the_perfect_crystal": [{"defect": "Cu in place of Ta, with one Ta vacancy", "searched": {"PET-MAD": {"starts": 41, "forms": 13, "paths": 93}, "r²SCAN": {"forms": 5, "paths": 3, "further_tops_looked_at": 2}}, "forms": [{"form": "A", "Cu": {"neighbours_A": {"N": [2.28, 2.28, 2.31, 2.31, 2.35, 2.35]}, "next_atom_beyond_those_A": 2.77, "Voronoi_volume_A3": 11.8, "from_the_nearest_Ta_site_A": 0.07, "Bader_charge_e": 0.52}, "emptiest_Ta_site_before_it_was_emptied": {"neighbours_A": {"N": [2.23, 2.23, 2.23, 2.23, 2.23, 2.23]}, "next_atom_beyond_those_A": 2.88, "Voronoi_volume_A3": 10.8}, "nearest_atom_to_that_site_now_A": 2.31, "Cu_to_that_A": 2.99, "over_the_lowest_form_eV": {"r²SCAN": 0.0}}], "main_hops": [{"hop": 1, "between_forms": ["A", "A"], "atoms_that_move_A": [["Cu", 3.04]], "Cu_at_the_top": {"neighbours_A": {"N": [1.89, 1.89]}, "next_atom_beyond_those_A": 2.5, "Voronoi_volume_A3": 13.1, "Bader_charge_e": 0.61, "moment_muB": 0.0}, "top_over_its_two_ends_eV": {"r²SCAN": [1.05, 1.05]}, "top_over_the_lowest_form_eV": {"r²SCAN": 1.05}}, {"hop": 2, "between_forms": ["A", "A"], "atoms_that_move_A": [["Ta", 2.62]], "Ta_at_the_top": {"neighbours_A": {"N": [1.94, 1.94]}, "next_atom_beyond_those_A": 2.5, "Voronoi_volume_A3": 12.5, "Bader_charge_e": 2.08, "moment_muB": 0.0}, "top_over_its_two_ends_eV": {"r²SCAN": [2.97, 2.97]}, "top_over_the_lowest_form_eV": {"r²SCAN": 2.97}}], "lowest_route_in_any_direction": {"hops_in_a_repeat": 5, "repeat_A": 2.93, "highest_hop": 2, "migration_barrier_eV": {"r²SCAN": 2.97, "PBEsol": 3.12, "RPBE": 2.89}}}], "at_the_boundary": [{"defect": "Cu in place of Ta, with one Ta vacancy", "searched": {"PET-MAD": {"starts": 118, "forms": 189, "paths": 599}, "r²SCAN": {"forms": 55, "paths": 23, "further_tops_looked_at": 44}}, "forms": [{"form": "A", "Cu": {"height_A": 0.67, "neighbours_A": {"N": [1.88, 2.12]}, "next_atom_beyond_those_A": 2.48, "Voronoi_volume_A3": 18.0, "from_the_nearest_Ta_site_A": 2.05, "Bader_charge_e": -0.04, "moment_muB": 0.0}, "emptiest_Ta_site_before_it_was_emptied": {"height_A": 0.97, "neighbours_A": {"N": [2.05, 2.16, 2.17, 2.26, 2.37]}, "next_atom_beyond_those_A": 2.81, "Voronoi_volume_A3": 13.3}, "nearest_atom_to_that_site_now_A": 2.1, "Cu_to_that_A": 3.54, "over_the_lowest_form_eV": {"r²SCAN": 0.0}}, {"form": "B", "Cu": {"height_A": 0.68, "neighbours_A": {"N": [1.87, 2.11]}, "next_atom_beyond_those_A": 2.48, "Voronoi_volume_A3": 17.1, "from_the_nearest_Ta_site_A": 2.02, "Bader_charge_e": -0.12, "moment_muB": -0.0}, "emptiest_Ta_site_before_it_was_emptied": {"height_A": 0.97, "neighbours_A": {"N": [2.05, 2.16, 2.17, 2.26, 2.37]}, "next_atom_beyond_those_A": 2.81, "Voronoi_volume_A3": 13.3}, "nearest_atom_to_that_site_now_A": 2.17, "Cu_to_that_A": 3.97, "over_the_lowest_form_eV": {"r²SCAN": 0.79}}, {"form": "C", "Cu": {"height_A": 0.23, "neighbours_A": {"N": [1.85, 1.86]}, "next_atom_beyond_those_A": 2.92, "Voronoi_volume_A3": 17.2, "from_the_nearest_Ta_site_A": 1.23, "Bader_charge_e": 0.44}, "emptiest_Ta_site_before_it_was_emptied": {"height_A": 0.97, "neighbours_A": {"N": [2.05, 2.16, 2.17, 2.26, 2.37]}, "next_atom_beyond_those_A": 2.81, "Voronoi_volume_A3": 13.3}, "nearest_atom_to_that_site_now_A": 2.06, "Cu_to_that_A": 2.06, "over_the_lowest_form_eV": {"r²SCAN": 1.2}}, {"form": "D", "Cu": {"height_A": 0.77, "neighbours_A": {"N": [1.91, 2.2]}, "next_atom_beyond_those_A": 2.59, "Voronoi_volume_A3": 15.9, "from_the_nearest_Ta_site_A": 1.64, "Bader_charge_e": -0.2}, "emptiest_Ta_site_before_it_was_emptied": {"height_A": 1.97, "neighbours_A": {"N": [2.16, 2.17, 2.24, 2.27, 2.29]}, "next_atom_beyond_those_A": 2.81, "Voronoi_volume_A3": 14.0}, "nearest_atom_to_that_site_now_A": 2.32, "Cu_to_that_A": 4.18, "host_atoms_well_off_their_sites": 1, "over_the_lowest_form_eV": {"r²SCAN": 1.85}}, {"form": "E", "Cu": {"height_A": 0.98, "neighbours_A": {"N": [1.87, 2.08]}, "next_atom_beyond_those_A": 2.52, "Voronoi_volume_A3": 16.9, "from_the_nearest_Ta_site_A": 1.42, "Bader_charge_e": -0.02}, "emptiest_Ta_site_before_it_was_emptied": {"height_A": 1.97, "neighbours_A": {"N": [2.16, 2.17, 2.24, 2.27, 2.29]}, "next_atom_beyond_those_A": 2.81, "Voronoi_volume_A3": 14.0}, "nearest_atom_to_that_site_now_A": 1.82, "Cu_to_that_A": 3.23, "host_atoms_well_off_their_sites": 1, "over_the_lowest_form_eV": {"r²SCAN": 2.33}}, {"form": "F", "Cu": {"height_A": 1.04, "neighbours_A": {"N": [2.07, 2.09, 2.1]}, "next_atom_beyond_those_A": 2.39, "Voronoi_volume_A3": 13.0, "from_the_nearest_Ta_site_A": 0.23, "Bader_charge_e": 0.46}, "emptiest_Ta_site_before_it_was_emptied": {"height_A": 1.97, "neighbours_A": {"N": [2.16, 2.17, 2.24, 2.27, 2.29]}, "next_atom_beyond_those_A": 2.81, "Voronoi_volume_A3": 14.0}, "nearest_atom_to_that_site_now_A": 1.89, "Cu_to_that_A": 4.44, "host_atoms_well_off_their_sites": 1, "over_the_lowest_form_eV": {"r²SCAN": 2.58}}], "main_hops": [{"hop": 1, "between_forms": ["E", "D"], "atoms_that_move_A": [["Cu", 2.77]], "Cu_at_the_top": {"height_A": 0.16, "neighbours_A": {"N": [2.15, 2.8, 2.84, 2.94, 2.96], "Ta": [2.46, 2.53, 2.56, 2.68, 2.97]}, "next_atom_beyond_those_A": 3.32, "Voronoi_volume_A3": 15.9, "Bader_charge_e": -0.39, "moment_muB": 0.0}, "top_over_its_two_ends_eV": {"r²SCAN": [0.38, 0.85]}, "top_over_the_lowest_form_eV": {"r²SCAN": 2.7}}, {"hop": 2, "between_forms": ["B", "E"], "atoms_that_move_A": [["Ta", 1.77]], "Ta_at_the_top": {"height_A": 1.42, "neighbours_A": {"N": [2.08, 2.11, 2.12]}, "next_atom_beyond_those_A": 2.69, "Voronoi_volume_A3": 14.6, "Bader_charge_e": 1.82, "moment_muB": -0.01}, "top_over_its_two_ends_eV": {"r²SCAN": [1.99, 0.46]}, "top_over_the_lowest_form_eV": {"r²SCAN": 2.79}}, {"hop": 3, "between_forms": ["one that isn't listed", "one that isn't listed"], "atoms_that_move_A": [["Cu", 2.76]], "Cu_at_the_top": {"height_A": 0.71, "neighbours_A": {"N": [1.91, 1.99]}, "next_atom_beyond_those_A": 2.38, "Voronoi_volume_A3": 14.2, "Bader_charge_e": 0.49, "moment_muB": 0.0}, "top_over_the_lowest_form_eV": {"r²SCAN": 3.09}}, {"hop": 4, "between_forms": ["one that isn't listed", "one that isn't listed"], "atoms_that_move_A": [["Ta", 2.81], ["Cu", 1.17]], "Cu_at_the_top": {"height_A": 1.39, "neighbours_A": {"N": [1.93, 1.98]}, "next_atom_beyond_those_A": 2.77, "Voronoi_volume_A3": 15.8, "Bader_charge_e": 0.28, "moment_muB": 0.03}, "top_over_the_lowest_form_eV": {"r²SCAN": 3.12}}, {"hop": 5, "between_forms": ["F", "C"], "atoms_that_move_A": [["Ta", 1.86], ["Cu", 1.19]], "Cu_at_the_top": {"height_A": 0.53, "neighbours_A": {"N": [1.89, 1.92]}, "next_atom_beyond_those_A": 2.59, "Voronoi_volume_A3": 14.8, "Bader_charge_e": 0.27}, "top_over_its_two_ends_eV": {"r²SCAN": [0.54, 1.92]}, "top_over_the_lowest_form_eV": {"r²SCAN": 3.12}}], "lowest_route_along_[1-100]": {"hops_in_a_repeat": 20, "repeat_A": {"[1-100]": 5.09, "[11-2-3]": 0.0}, "highest_hop": 5, "migration_barrier_eV": {"r²SCAN": 3.12, "PBEsol": 2.93, "RPBE": 3.06}}, "lowest_route_along_[11-2-3]": {"hops_in_a_repeat": 18, "repeat_A": {"[1-100]": 0.0, "[11-2-3]": 4.12}, "highest_hop": 2, "migration_barrier_eV": {"r²SCAN": 2.79, "PBEsol": 2.51, "RPBE": 2.62}}}], "result": {"in the perfect crystal": {"migration_barrier_eV": {"r²SCAN": 2.97, "PBEsol": 3.12, "RPBE": 2.89}}, "along [1-100]": {"migration_barrier_eV": {"r²SCAN": 3.12, "PBEsol": 2.93, "RPBE": 3.06}}, "along [11-2-3]": {"migration_barrier_eV": {"r²SCAN": 2.79, "PBEsol": 2.51, "RPBE": 2.62}}, "segregation_energy_eV_negative_if_bound": {"r²SCAN": -3.47, "PBEsol": -3.07, "RPBE": -3.33}, "easiest_top_over_the_lowest_state_in_the_perfect_crystal_eV": {"r²SCAN": -0.69, "PBEsol": -0.56, "RPBE": -0.71}, "easiest_direction_less_the_perfect_crystal_eV": {"r²SCAN": -0.19, "PBEsol": -0.61, "RPBE": -0.28}, "agreement": "The methods agree on the sign. In r²SCAN, PBEsol and RPBE the migration barrier is lower along the boundary. They span 0.42 eV, or 69% of the largest.", "with_the_segregation_energy_counted": {"about": "That difference plus the segregation energy is the change in the activation energy of the flux that this defect carries, while it's dilute and in equilibrium with the perfect crystal. A strongly bound one soon fills its sites, and then gains less. Another defect may carry more.", "easiest_direction_less_the_perfect_crystal_eV": {"r²SCAN": -3.66, "PBEsol": -3.68, "RPBE": -3.6}, "agreement": "The methods agree on the sign. In r²SCAN, PBEsol and RPBE that flux has a lower activation energy along the boundary. They span 0.08 eV, or 2% of the largest."}, "log10_rates": {"about": "The common logarithm of (kT/h) exp(−E/kT), per second, with that migration barrier as E. The prefactor is assumed, and entropies and correlation are left out, so it may be off by a few powers of ten. It's for a defect that is already there.", "at_100_C": {"easiest direction": {"r²SCAN": -24.8, "PBEsol": -21.0, "RPBE": -22.5, "spread": 3.8}, "perfect crystal": {"r²SCAN": -27.2, "PBEsol": -29.2, "RPBE": -26.1, "spread": 3.1}}, "at_400_C": {"easiest direction": {"r²SCAN": -7.7, "PBEsol": -5.6, "RPBE": -6.5, "spread": 2.1}, "perfect crystal": {"r²SCAN": -9.1, "PBEsol": -10.2, "RPBE": -8.5, "spread": 1.7}}}}, "structures": {"of": "Cu in place of Ta, with one Ta vacancy, at the boundary, relaxed in r²SCAN", "cell_A": [[5.0862, 8.2328, 0.0], [-5.0862, 8.2328, 0.0], [0.0, 0.0, 28.5734]], "boundary_at_z_A": 14.29, "symbols": "N N N N N N N N Ta Ta Ta Ta Ta Ta Ta Ta Ta Ta Ta Ta Ta Ta Ta Ta N N N N N N N N N N N N N N N N N N N N N N N N N N N N N N N N N N N N N N N N N N N N N N N N N N N N N N N N N N N N N N N N N N N N N N N N N N N N N N N N N N N N N N N N N N N N N N N N Ta Ta Ta Ta Ta Ta Ta Ta Ta Ta Ta Ta Ta Ta Ta Ta Ta Ta Ta Ta Ta Ta Ta Ta Ta Ta Ta Ta Ta Ta Ta Ta Ta Ta Ta Ta Ta Ta Ta Ta Ta Ta Ta Ta Ta Ta Ta Ta Ta Ta Ta Ta Ta Ta Ta Ta Ta Ta Ta Ta Ta Ta Ta Ta Ta Ta Ta Ta Ta Ta Ta Ta Ta Ta Ta Ta Ta Ta Ta Ta Ta Ta Ta Ta Ta Ta Cu", "lowest_form_A": [[2.83, 2.82, 1.04], [2.25, 0.76, 27.53], [2.83, 6.94, 1.04], [2.25, 4.88, 27.53], [2.83, 11.05, 1.04], [2.25, 8.99, 27.53], [2.83, 15.17, 1.04], [2.25, 13.11, 27.53], [1.9, 0.88, 0.98], [4.6, 1.99, 1.97], [0.49, 4.05, 26.61], [3.19, 2.94, 27.6], [1.9, 5.0, 0.98], [4.6, 6.11, 1.97], [0.49, 8.16, 26.61], [3.19, 7.05, 27.6], [1.9, 9.11, 0.98], [4.6, 10.22, 1.97], [0.49, 12.28, 26.61], [3.19, 11.17, 27.6], [1.9, 13.23, 0.98], [4.6, 14.34, 1.97], [0.49, 16.4, 26.61], [3.19, 15.29, 27.6], [0.37, 3.98, 2.12], [2.89, 0.92, 3.0], [0.34, 2.0, 4.05], [2.9, 3.04, 5.08], [0.37, 4.09, 6.11], [2.91, 1.03, 7.14], [0.37, 2.08, 8.16], [2.93, 3.12, 9.2], [0.36, 0.05, 10.22], [2.81, 1.18, 11.25], [0.38, 2.18, 12.14], [2.86, 3.37, 13.25], [2.23, 1.33, 15.31], [4.66, 0.15, 16.4], [2.16, 3.22, 17.3], [4.72, 2.14, 18.34], [2.16, 1.09, 19.38], [4.71, 0.03, 20.4], [2.17, 3.1, 21.43], [4.72, 2.05, 22.46], [2.18, 0.99, 23.49], [4.74, 4.06, 24.52], [2.19, 2.98, 25.57], [4.72, 1.93, 26.45], [0.37, 8.1, 2.12], [2.89, 5.04, 3.0], [0.34, 6.12, 4.05], [2.9, 7.16, 5.08], [0.37, 8.21, 6.11], [2.92, 5.13, 7.14], [0.38, 6.18, 8.16], [2.92, 7.24, 9.2], [0.37, 4.17, 10.2], [2.94, 5.26, 11.25], [0.5, 6.16, 12.06], [2.92, 7.3, 13.18], [2.25, 5.44, 15.33], [4.67, 4.26, 16.42], [2.13, 7.33, 17.29], [4.7, 6.25, 18.34], [2.16, 5.2, 19.37], [4.71, 4.15, 20.4], [2.17, 7.21, 21.44], [4.72, 6.16, 22.46], [2.18, 5.11, 23.49], [4.74, 8.18, 24.52], [2.19, 7.1, 25.57], [4.72, 6.04, 26.45], [0.37, 12.22, 2.12], [2.89, 9.15, 3.0], [0.34, 10.23, 4.05], [2.9, 11.27, 5.08], [0.37, 12.32, 6.12], [2.92, 9.26, 7.13], [0.37, 10.3, 8.18], [2.91, 11.36, 9.2], [0.43, 8.26, 10.14], [2.97, 9.33, 11.18], [0.37, 10.61, 12.15], [2.98, 11.81, 13.3], [2.23, 9.54, 15.38], [4.67, 8.38, 16.41], [2.14, 11.43, 17.31], [4.71, 10.36, 18.34], [2.16, 9.32, 19.39], [4.71, 8.26, 20.41], [2.17, 11.33, 21.43], [4.72, 10.28, 22.46], [2.18, 9.22, 23.49], [4.74, 12.3, 24.52], [2.19, 11.22, 25.57], [4.72, 10.16, 26.45], [0.37, 16.33, 2.12], [2.89, 13.27, 3.0], [0.34, 14.35, 4.05], [2.9, 15.39, 5.08], [0.37, 16.44, 6.11], [2.91, 13.38, 7.14], [0.38, 14.41, 8.17], [2.93, 15.48, 9.21], [0.39, 12.41, 10.22], [2.94, 13.53, 11.26], [0.41, 14.57, 12.13], [2.75, 15.71, 13.3], [2.15, 13.67, 15.35], [4.66, 12.48, 16.38], [2.13, 15.56, 17.32], [4.7, 14.48, 18.33], [2.16, 13.43, 19.37], [4.71, 12.38, 20.4], [2.17, 15.45, 21.43], [4.72, 14.4, 22.46], [2.18, 13.34, 23.49], [4.74, 16.41, 24.52], [2.19, 15.33, 25.57], [4.72, 14.28, 26.45], [2.04, 2.99, 3.03], [4.6, 4.06, 4.05], [2.06, 0.99, 5.09], [4.6, 2.04, 6.12], [2.07, 3.08, 7.14], [4.62, 0.02, 8.16], [2.07, 1.07, 9.2], [4.63, 2.04, 10.32], [2.07, 3.19, 11.24], [1.92, 1.2, 13.26], [3.13, 3.27, 15.27], [0.44, 2.14, 16.24], [3.01, 1.16, 17.33], [0.45, 0.07, 18.34], [3.0, 3.14, 19.38], [0.47, 2.09, 20.4], [3.02, 1.04, 21.43], [0.48, 4.11, 22.46], [3.02, 3.05, 23.49], [0.49, 2.01, 24.52], [3.05, 0.94, 25.55], [2.04, 7.1, 3.03], [4.6, 8.18, 4.05], [2.06, 5.1, 5.09], [4.61, 6.15, 6.12], [2.07, 7.2, 7.14], [4.62, 4.11, 8.19], [2.08, 5.18, 9.19], [4.63, 6.23, 10.22], [2.06, 7.33, 11.25], [4.68, 4.16, 12.33], [1.97, 5.33, 13.29], [3.08, 7.47, 15.19], [0.44, 6.27, 16.21], [3.0, 5.28, 17.31], [0.45, 4.18, 18.32], [3.0, 7.26, 19.38], [0.47, 6.2, 20.4], [3.02, 5.16, 21.43], [0.48, 8.22, 22.46], [3.02, 7.17, 23.49], [0.49, 6.13, 24.52], [3.05, 5.05, 25.55], [2.04, 11.22, 3.03], [4.6, 12.3, 4.05], [2.06, 9.22, 5.09], [4.6, 10.27, 6.11], [2.06, 11.32, 7.15], [4.62, 8.24, 8.16], [2.08, 9.3, 9.19], [4.61, 10.34, 10.21], [4.57, 8.29, 12.3], [2.06, 11.39, 11.33], [3.09, 11.38, 15.25], [0.47, 10.35, 16.26], [3.01, 9.37, 17.35], [0.45, 8.29, 18.34], [3.0, 11.37, 19.38], [0.47, 10.32, 20.4], [3.02, 9.27, 21.43], [0.48, 12.34, 22.46], [3.02, 11.29, 23.49], [0.49, 10.24, 24.52], [3.05, 9.17, 25.55], [2.04, 15.34, 3.03], [4.6, 16.41, 4.05], [2.06, 13.34, 5.09], [4.6, 14.39, 6.11], [2.07, 15.43, 7.14], [4.61, 12.36, 8.17], [2.09, 13.42, 9.22], [4.66, 14.48, 10.22], [2.08, 15.58, 11.27], [4.66, 12.38, 12.28], [1.94, 13.61, 13.32], [3.03, 15.65, 15.32], [0.42, 14.49, 16.25], [3.0, 13.48, 17.3], [0.46, 12.42, 18.34], [3.0, 15.49, 19.38], [0.47, 14.44, 20.4], [3.02, 13.39, 21.43], [0.48, 16.46, 22.46], [3.02, 15.4, 23.49], [0.49, 14.36, 24.52], [3.05, 13.28, 25.55], [4.7, -1.51, 13.62]], "top_of_the_easiest_route_A": [[2.83, 2.82, 1.04], [2.25, 0.76, 27.53], [2.83, 6.94, 1.04], [2.25, 4.88, 27.53], [2.83, 11.05, 1.04], [2.25, 8.99, 27.53], [2.83, 15.17, 1.04], [2.25, 13.11, 27.53], [1.9, 0.88, 0.98], [4.6, 1.99, 1.97], [0.49, 4.05, 26.61], [3.19, 2.94, 27.6], [1.9, 5.0, 0.98], [4.6, 6.11, 1.97], [0.49, 8.16, 26.61], [3.19, 7.05, 27.6], [1.9, 9.11, 0.98], [4.6, 10.22, 1.97], [0.49, 12.28, 26.61], [3.19, 11.17, 27.6], [1.9, 13.23, 0.98], [4.6, 14.34, 1.97], [0.49, 16.4, 26.61], [3.19, 15.29, 27.6], [0.37, 3.98, 2.12], [2.89, 0.92, 3.0], [0.34, 2.0, 4.05], [2.9, 3.04, 5.08], [0.36, 4.09, 6.11], [2.91, 1.02, 7.14], [0.36, 2.07, 8.17], [2.93, 3.11, 9.21], [0.35, 0.05, 10.24], [2.81, 1.18, 11.24], [0.39, 2.19, 12.18], [2.86, 3.34, 13.24], [2.26, 1.36, 15.3], [4.69, 0.26, 16.42], [2.16, 3.24, 17.31], [4.72, 2.17, 18.35], [2.18, 1.1, 19.38], [4.72, 0.04, 20.41], [2.18, 3.1, 21.43], [4.72, 2.05, 22.46], [2.19, 1.0, 23.49], [4.75, 4.07, 24.52], [2.19, 2.99, 25.57], [4.72, 1.93, 26.45], [0.37, 8.1, 2.12], [2.89, 5.04, 3.0], [0.34, 6.11, 4.05], [2.9, 7.15, 5.08], [0.36, 8.21, 6.1], [2.92, 5.13, 7.14], [0.37, 6.18, 8.15], [2.92, 7.24, 9.18], [0.36, 4.16, 10.21], [2.96, 5.25, 11.26], [0.5, 6.14, 12.06], [2.79, 7.47, 13.15], [2.21, 5.38, 15.34], [4.67, 4.35, 16.41], [2.14, 7.35, 17.4], [4.71, 6.27, 18.33], [2.16, 5.21, 19.36], [4.72, 4.16, 20.4], [2.18, 7.22, 21.44], [4.72, 6.17, 22.46], [2.19, 5.11, 23.49], [4.75, 8.18, 24.52], [2.19, 7.1, 25.57], [4.72, 6.05, 26.45], [0.37, 12.22, 2.12], [2.89, 9.15, 3.0], [0.34, 10.23, 4.05], [2.9, 11.27, 5.09], [0.36, 12.32, 6.12], [2.91, 9.26, 7.13], [0.37, 10.3, 8.19], [2.91, 11.36, 9.2], [0.42, 8.25, 10.11], [2.9, 9.36, 11.28], [0.46, 10.47, 12.22], [2.9, 11.66, 13.27], [2.05, 9.6, 15.3], [4.78, 8.36, 16.43], [2.15, 11.45, 17.29], [4.72, 10.34, 18.34], [2.17, 9.32, 19.37], [4.72, 8.27, 20.41], [2.18, 11.33, 21.42], [4.72, 10.28, 22.46], [2.19, 9.23, 23.49], [4.75, 12.3, 24.52], [2.19, 11.22, 25.57], [4.72, 10.16, 26.45], [0.37, 16.33, 2.12], [2.89, 13.27, 3.0], [0.34, 14.34, 4.05], [2.9, 15.39, 5.09], [0.36, 16.44, 6.11], [2.91, 13.37, 7.14], [0.37, 14.41, 8.18], [2.92, 15.48, 9.22], [0.38, 12.38, 10.26], [2.94, 13.52, 11.28], [0.4, 14.55, 12.15], [2.75, 15.71, 13.28], [2.29, 13.68, 15.35], [4.62, 12.29, 16.42], [2.19, 15.55, 17.31], [4.68, 14.49, 18.46], [2.18, 13.44, 19.37], [4.71, 12.37, 20.4], [2.18, 15.45, 21.44], [4.72, 14.4, 22.46], [2.19, 13.34, 23.49], [4.75, 16.41, 24.52], [2.19, 15.34, 25.57], [4.72, 14.28, 26.45], [2.04, 2.99, 3.03], [4.6, 4.06, 4.05], [2.06, 0.98, 5.09], [4.6, 2.03, 6.12], [2.06, 3.08, 7.14], [4.62, 0.01, 8.16], [2.06, 1.07, 9.2], [4.63, 2.03, 10.32], [2.07, 3.18, 11.25], [1.93, 1.21, 13.26], [3.12, 3.33, 15.27], [0.42, 2.08, 16.24], [3.02, 1.18, 17.32], [0.48, 0.06, 18.35], [3.01, 3.17, 19.37], [0.48, 2.09, 20.39], [3.02, 1.05, 21.43], [0.49, 4.11, 22.46], [3.03, 3.06, 23.49], [0.49, 2.01, 24.52], [3.05, 0.94, 25.55], [2.04, 7.1, 3.03], [4.6, 8.18, 4.05], [2.06, 5.1, 5.09], [4.6, 6.14, 6.12], [2.06, 7.19, 7.13], [4.61, 4.11, 8.2], [2.08, 5.17, 9.18], [4.63, 6.22, 10.23], [2.04, 7.27, 11.19], [4.67, 4.18, 12.35], [2.03, 5.34, 13.32], [0.97, 7.06, 15.71], [2.97, 5.32, 17.28], [0.45, 4.2, 18.3], [3.01, 7.27, 19.38], [0.47, 6.2, 20.41], [3.02, 5.16, 21.43], [0.49, 8.23, 22.46], [3.03, 7.17, 23.49], [0.49, 6.13, 24.52], [3.05, 5.05, 25.55], [2.04, 11.22, 3.03], [4.6, 12.29, 4.05], [2.06, 9.22, 5.08], [4.6, 10.27, 6.11], [2.06, 11.31, 7.15], [4.61, 8.24, 8.17], [2.07, 9.29, 9.18], [4.61, 10.34, 10.24], [2.09, 11.43, 11.29], [4.56, 8.28, 12.33], [1.82, 9.32, 13.34], [3.14, 11.45, 15.29], [0.42, 10.47, 16.29], [3.03, 9.31, 17.26], [0.46, 8.29, 18.36], [3.02, 11.36, 19.35], [0.48, 10.33, 20.4], [3.02, 9.28, 21.43], [0.49, 12.34, 22.46], [3.03, 11.29, 23.48], [0.49, 10.25, 24.52], [3.05, 9.17, 25.55], [2.04, 15.34, 3.03], [4.6, 16.41, 4.05], [2.06, 13.33, 5.09], [4.6, 14.38, 6.11], [2.06, 15.43, 7.14], [4.61, 12.36, 8.17], [2.08, 13.42, 9.21], [4.65, 14.47, 10.22], [2.07, 15.57, 11.28], [4.66, 12.42, 12.31], [1.96, 13.59, 13.33], [3.17, 15.65, 15.26], [0.52, 14.53, 16.24], [3.1, 13.5, 17.3], [0.47, 12.46, 18.34], [3.02, 15.48, 19.39], [0.48, 14.44, 20.4], [3.02, 13.38, 21.43], [0.49, 16.46, 22.46], [3.03, 15.4, 23.49], [0.49, 14.36, 24.52], [3.05, 13.28, 25.54], [4.85, -0.9, 13.32]]}, "notes_on_the_results": {"doubts": ["For Cu in place of Ta, with one Ta vacancy, in the perfect crystal: the final single point at its highest point in any direction is magnetic, which lowers it by 0.07 eV in r²SCAN, and it wasn't relaxed in that state."]}, "run_times": ["search for forms and paths on the learned potential PET-MAD, 2 runs (207 atoms): 91 to 8,259 s each on 16 vCPUs (AMD EPYC, Intel Xeon).", "r²SCAN relaxations of forms, paths and saddles in the DFT code, 123 runs (207 atoms): 232 to 9,322 s each on 16 vCPUs (AMD EPYC, AMD EPYC 9755, Intel Xeon, Intel Xeon 6975P-C, Intel Xeon Platinum 8259CL, Intel Xeon Platinum 8375C, Intel Xeon Platinum 8488C).", "search for forms and paths on the learned potential PET-MAD, 17 runs (127 to 207 atoms): 4 to 3,952 s each on 8 vCPUs (AMD EPYC, Intel Xeon).", "r²SCAN single point, with a search for lower electronic states, in the DFT code, 16 runs (127 to 432 atoms): 61 to 547 s each on one H100.", "PBEsol stresses of the perfect crystal, for its lattice, in the DFT code (2 atoms): 7 s on 16 vCPUs (AMD EPYC).", "PBEsol single point, with a search for lower electronic states, in the DFT code, 6 runs (127 to 207 atoms): 38 to 47 s each on one H100.", "RPBE stresses of the perfect crystal, for its lattice, in the DFT code (2 atoms): 10 s on 16 vCPUs (AMD EPYC).", "RPBE single point, with a search for lower electronic states, in the DFT code, 6 runs (127 to 207 atoms): 39 to 71 s each on one H100.", "r²SCAN single point, with a search for lower electronic states, in the DFT code, 3 runs (127 to 208 atoms): 491 to 5,314 s each on 16 vCPUs (AMD EPYC, Intel Xeon).", "PBEsol single point, with a search for lower electronic states, in the DFT code, 2 runs (128 to 208 atoms): 308 to 922 s each on 16 vCPUs (AMD EPYC).", "RPBE single point, with a search for lower electronic states, in the DFT code, 2 runs (128 to 208 atoms): 261 to 1,080 s each on 16 vCPUs (AMD EPYC).", "r²SCAN relaxations of forms, paths and saddles in the DFT code, 9 runs (127 atoms): 346 to 2,432 s each on 8 vCPUs (Intel Xeon).", "r²SCAN relaxation (127 atoms): 382 s on 8 vCPUs (AMD EPYC 9755).", "r²SCAN relaxation (431 atoms): 37 s on one H100."]}